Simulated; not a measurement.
{"series": "Wet etching of Sn(OH)₃–OSn(OH)₃ by water", "what_changes": "the number of explicit waters", "about": "These values are gathered from the members' own records, and the series may have further members that aren't given here. A pair of members is compared in the methods that have both. The methods disagree on it if two put it in opposite orders, each by more than any stated margin, and it's otherwise too close to tell if one is within that margin. Signs are counted likewise. A percentage is null where the mean size is within the margin. Agreement between methods doesn't show that they're right.", "quantities": [{"quantity": "the free-energy barrier at 25 °C, in kJ/mol, as the largest rise from the separate reactants, their complex or an intermediate", "methods_and_checks": ["Each cluster is a free molecule, whose name gives the bond that breaks after a dash, or as atoms 1 and 2 of its SMILES, and one step's rate isn't a film's etch rate. The functionals' values are def2-TZVPD single points by PySCF 2.15.1, in SMD water unless another continuum is named, on B3LYP-D4's structures, which a learned potential proposed, and with B3LYP-D4's vibrations. Any CCSD(T) is Psi4 1.11's DLPNO, with MP2's correction to the basis limit and ωB97M-V's solvation. The separate reactants are the cluster alone, and the etchant with its waters, each at 1 mol/L but for water, which is pure. Every method's barrier is along the path whose top is the lowest found by ωB97M-V, though it may start from a minimum beside that path, and every method's highest free energy is on that same path, which needn't be the lowest by the other methods. These calculations missed their check against measurements. ωB97M-V's barriers are 13 kJ/mol (17%) off on average for molecules in water, and order 49 of 53 clearly different pairs rightly, but its differences are about as far off as the measured ones are large. Against films' etch rates it's 27 kJ/mol (30%) off for Si, Ge and their compounds, and 44 (54%) too low for metals' oxides. It orders only 24 of 35 clear pairs of films rightly, and wrongly makes nitride faster than silica in dilute HF, and Ge slower than Si in H₂O₂.", "A metal starts with at most four neighbours here, fewer than it has in many solids, and so may react far more easily than its film. Its levels include its uptake of water, which is taken to be fast, so they aren't like for like with a nonmetal's. It can take up only the case's own few waters, which it shares with any second metal, so it may still have too few."], "members": [{"member": "no further water molecules", "note": "Hydrolysis.", "ωB97M-V": 36.4, "PBE0-D3(BJ)": 32.7, "r²SCAN-D4": 37.2, "LC-ωPBE-D3(BJ)": 37.2, "ωB97M-V in C-PCM": 45.9}, {"member": "1 further water molecule", "note": "Hydrolysis.", "ωB97M-V": 31.9, "PBE0-D3(BJ)": 27.4, "r²SCAN-D4": 33.4, "LC-ωPBE-D3(BJ)": 32.2, "ωB97M-V in C-PCM": 43.4}, {"member": "2 further water molecules", "note": "Hydrolysis. Its record lists a doubt.", "ωB97M-V": 42.6, "PBE0-D3(BJ)": 37.6, "r²SCAN-D4": 41.0, "LC-ωPBE-D3(BJ)": 40.8, "ωB97M-V in C-PCM": 48.0}, {"member": "3 further water molecules", "note": "Hydrolysis.", "ωB97M-V": 47.2, "PBE0-D3(BJ)": 44.1, "r²SCAN-D4": 47.0, "LC-ωPBE-D3(BJ)": 48.0, "ωB97M-V in C-PCM": 48.2}, {"member": "4 further water molecules", "note": "Hydrolysis.", "ωB97M-V": 44.2, "PBE0-D3(BJ)": 39.4, "r²SCAN-D4": 38.5, "LC-ωPBE-D3(BJ)": 43.3, "ωB97M-V in C-PCM": 48.6}, {"member": "6 further water molecules", "note": "Hydrolysis. Its record lists a doubt.", "ωB97M-V": 56.9, "PBE0-D3(BJ)": 51.3, "r²SCAN-D4": 57.0, "LC-ωPBE-D3(BJ)": 57.5, "ωB97M-V in C-PCM": 55.5}], "agreement": {"margin": 4.0, "all methods": {"on_each_member's_sign": {"agree": 6, "disagree": 0}, "on_each_pair's_order": {"agree": 8, "disagree": 0, "too_close_to_tell": 7}}, "PBE0-D3(BJ) against ωB97M-V": {"on_each_member's_sign": {"agree": 6, "disagree": 0}, "on_each_pair's_order": {"agree": 13, "disagree": 0, "too_close_to_tell": 2}, "mean_difference": -4.45, "mean_absolute_difference_as_percent_of_the_mean_size": 10.3, "mean_absolute_difference_in_changes_between_members_as_percent_of_their_mean_size": 10.5}, "r²SCAN-D4 against ωB97M-V": {"on_each_member's_sign": {"agree": 6, "disagree": 0}, "on_each_pair's_order": {"agree": 10, "disagree": 0, "too_close_to_tell": 5}, "mean_difference": -0.85, "mean_absolute_difference_as_percent_of_the_mean_size": 3.8, "mean_absolute_difference_in_changes_between_members_as_percent_of_their_mean_size": 27.4}, "LC-ωPBE-D3(BJ) against ωB97M-V": {"on_each_member's_sign": {"agree": 6, "disagree": 0}, "on_each_pair's_order": {"agree": 12, "disagree": 0, "too_close_to_tell": 3}, "mean_difference": -0.0333, "mean_absolute_difference_as_percent_of_the_mean_size": 2.0, "mean_absolute_difference_in_changes_between_members_as_percent_of_their_mean_size": 11.6}, "ωB97M-V in C-PCM against ωB97M-V": {"on_each_member's_sign": {"agree": 6, "disagree": 0}, "on_each_pair's_order": {"agree": 8, "disagree": 0, "too_close_to_tell": 7}, "mean_difference": 5.07, "mean_absolute_difference_as_percent_of_the_mean_size": 12.8, "mean_absolute_difference_in_changes_between_members_as_percent_of_their_mean_size": 57.2}}}, {"quantity": "the path's highest free energy above the separate reactants at 25 °C, in kJ/mol", "methods_and_checks": ["Each cluster is a free molecule, whose name gives the bond that breaks after a dash, or as atoms 1 and 2 of its SMILES, and one step's rate isn't a film's etch rate. The functionals' values are def2-TZVPD single points by PySCF 2.15.1, in SMD water unless another continuum is named, on B3LYP-D4's structures, which a learned potential proposed, and with B3LYP-D4's vibrations. Any CCSD(T) is Psi4 1.11's DLPNO, with MP2's correction to the basis limit and ωB97M-V's solvation. The separate reactants are the cluster alone, and the etchant with its waters, each at 1 mol/L but for water, which is pure. Every method's barrier is along the path whose top is the lowest found by ωB97M-V, though it may start from a minimum beside that path, and every method's highest free energy is on that same path, which needn't be the lowest by the other methods. These calculations missed their check against measurements. ωB97M-V's barriers are 13 kJ/mol (17%) off on average for molecules in water, and order 49 of 53 clearly different pairs rightly, but its differences are about as far off as the measured ones are large. Against films' etch rates it's 27 kJ/mol (30%) off for Si, Ge and their compounds, and 44 (54%) too low for metals' oxides. It orders only 24 of 35 clear pairs of films rightly, and wrongly makes nitride faster than silica in dilute HF, and Ge slower than Si in H₂O₂.", "A metal starts with at most four neighbours here, fewer than it has in many solids, and so may react far more easily than its film. Its levels include its uptake of water, which is taken to be fast, so they aren't like for like with a nonmetal's. It can take up only the case's own few waters, which it shares with any second metal, so it may still have too few."], "members": [{"member": "no further water molecules", "ωB97M-V": 22.9, "PBE0-D3(BJ)": 22.4, "r²SCAN-D4": 18.6, "LC-ωPBE-D3(BJ)": 26.4, "ωB97M-V in C-PCM": 27.6}, {"member": "1 further water molecule", "ωB97M-V": -2.4, "PBE0-D3(BJ)": 0.5, "r²SCAN-D4": -11.8, "LC-ωPBE-D3(BJ)": 1.5, "ωB97M-V in C-PCM": -0.6}, {"member": "2 further water molecules", "ωB97M-V": -30.9, "PBE0-D3(BJ)": -22.3, "r²SCAN-D4": -43.7, "LC-ωPBE-D3(BJ)": -27.7, "ωB97M-V in C-PCM": -33.6}, {"member": "3 further water molecules", "ωB97M-V": -48.9, "PBE0-D3(BJ)": -31.2, "r²SCAN-D4": -60.1, "LC-ωPBE-D3(BJ)": -43.3, "ωB97M-V in C-PCM": -55.4}, {"member": "4 further water molecules", "ωB97M-V": -60.6, "PBE0-D3(BJ)": -47.4, "r²SCAN-D4": -82.4, "LC-ωPBE-D3(BJ)": -58.3, "ωB97M-V in C-PCM": -61.5}, {"member": "6 further water molecules", "ωB97M-V": -62.8, "PBE0-D3(BJ)": -50.4, "r²SCAN-D4": -79.8, "LC-ωPBE-D3(BJ)": -59.3, "ωB97M-V in C-PCM": -74.6}], "agreement": {"margin": 4.0, "all methods": {"on_each_member's_sign": {"agree": 5, "disagree": 0, "too_close_to_tell": 1}, "on_each_pair's_order": {"agree": 14, "disagree": 0, "too_close_to_tell": 1}}, "PBE0-D3(BJ) against ωB97M-V": {"on_each_member's_sign": {"agree": 5, "disagree": 0, "too_close_to_tell": 1}, "on_each_pair's_order": {"agree": 14, "disagree": 0, "too_close_to_tell": 1}, "mean_difference": 9.05, "mean_absolute_difference_as_percent_of_the_mean_size": 24.2, "mean_absolute_difference_in_changes_between_members_as_percent_of_their_mean_size": 20.2}, "r²SCAN-D4 against ωB97M-V": {"on_each_member's_sign": {"agree": 5, "disagree": 0, "too_close_to_tell": 1}, "on_each_pair's_order": {"agree": 14, "disagree": 0, "too_close_to_tell": 1}, "mean_difference": -12.8, "mean_absolute_difference_as_percent_of_the_mean_size": 33.5, "mean_absolute_difference_in_changes_between_members_as_percent_of_their_mean_size": 18.0}, "LC-ωPBE-D3(BJ) against ωB97M-V": {"on_each_member's_sign": {"agree": 5, "disagree": 0, "too_close_to_tell": 1}, "on_each_pair's_order": {"agree": 14, "disagree": 0, "too_close_to_tell": 1}, "mean_difference": 3.67, "mean_absolute_difference_as_percent_of_the_mean_size": 9.6, "mean_absolute_difference_in_changes_between_members_as_percent_of_their_mean_size": 3.0}, "ωB97M-V in C-PCM against ωB97M-V": {"on_each_member's_sign": {"agree": 5, "disagree": 0, "too_close_to_tell": 1}, "on_each_pair's_order": {"agree": 14, "disagree": 0, "too_close_to_tell": 1}, "mean_difference": -2.57, "mean_absolute_difference_as_percent_of_the_mean_size": 12.4, "mean_absolute_difference_in_changes_between_members_as_percent_of_their_mean_size": 17.6}}}]}